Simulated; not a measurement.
{"material": "P-3m1 Ge₂As₂Te₅(0001) on Fm-3m SrS(100)", "family": "junctions of semiconductors and insulators", "design": {"substrate": "SrS", "film": "Ge2As2Te5", "fit": 1}, "method": "One abrupt interface between two stoichiometric slabs in vacuum, at 0 K, with the film strained to the substrate. Indices are on the axes of each space group's standard setting. Each crystal was relaxed beforehand in r²SCAN+rVV10 in VASP. The learned potential PET-MAD ranked its faces and endings, and with D3 chose the arrangement, and but for magnetic metals and some other magnets set the film's thinning and inner displacements and each slab's far face, which DFT holds as they are. r²SCAN+rVV10 in our DFT code (PAW, 480 eV, dipole correction) relaxed up to 6 Å on each side of the interface, and the same atoms of each slab alone, for up to three pairs of endings. The values are those of the pair with the highest work of separation less the cost of its two cuts, which is the potential's less what the bare slabs gain in DFT. Band edges are those of the unstrained bulk crystals in HSE06, plus any spin–orbit shift from r²SCAN in VASP, lined up by the atoms' potentials in each slab's middle, and followed to the interface along any field there.", "check_against_measurements": {"summary": "The valence offsets were compared with published measurements on 103 pairs, whatever face was measured, and the conduction offsets on 40, many of them derived from measured gaps. They were 0.91 and 0.93 eV off (root mean square). Half of the valence offsets were within 0.38 eV, but 19 missed by over 1 eV, and the worst by 3.9 eV. Sorted afterwards, those with a face that is said to be made neutral by a partly filled plane, or with a warning of a field, did no better than predicting no change, and those with a gap of over 6 eV were about 1.2 eV off. The work and the dipole are unchecked. About a fifth of the library was added after this comparison: most of its magnets, ordered alloys and semimetals, every crystal of over 24 atoms, and those with Pr, Nd or a noble gas.", "properties": {"valence offset": {"bar": "missed, with a mean error in a change of 0.92 eV, against a bar of 0.35 and 1.76 for predicting no change", "least_change_taken_as_resolved": "0.95 eV"}, "conduction offset": {"bar": "missed, with a mean error in a change of 0.70 eV, against a bar of 0.35 and 1.42 for predicting no change", "least_change_taken_as_resolved": "0.95 eV"}}}, "known_limit": "Our DFT code often warns that a k-mesh, which is shifted off Γ, lacks the crystal's symmetry. For 107 bulk crystals with that warning, the HSE06 gaps were within 0.1 eV of VASP's. Its effect on the slabs is untested.", "warnings": ["Spin–orbit coupling may close or invert Ge₂As₂Te₅'s gap, which these edges don't allow for, so they may be out by a few tenths of an eV.", "Nothing tests how far the two crystals would react in time, or whether this interface could be grown. Other faces, endings or oxygen contents can give very different values."], "substrate": {"formula": "SrS", "space_group": "Fm-3m", "lattice_lengths_A": [6.025, 6.025, 6.025], "face": "(100)", "cells_in_the_ending": 1, "outer_planes_before_relaxing": "SrS, SrS at 3.0 Å", "on_the_relaxed_bare_face": "each element's outermost atom lies at a depth of 0.0 Å for S and 0.0 Å for Sr", "hse06_gap_eV": 3.42, "r2scan_rvv10_gap_without_spin_orbit_coupling_eV": 2.86, "spin_orbit_coupling_included": true, "bare_ionisation_energy_eV": 5.09, "bare_electron_affinity_eV": 1.68}, "film": {"formula": "Ge2As2Te5", "space_group": "P-3m1", "lattice_lengths_A": [4.111, 4.111, 16.885], "face": "(0001)", "cells_in_the_ending": 1, "outer_planes_before_relaxing": "Te, As at 1.5 Å", "on_the_relaxed_bare_face": "each element's outermost atom lies at a depth of 0.0 Å for Te, 1.5 Å for As and 5.1 Å for Ge", "note": "The lattice lengths are the unstrained crystal's, and the bare levels the strained film's.", "hse06_gap_eV": 0.45, "r2scan_rvv10_gap_without_spin_orbit_coupling_eV": 0.33, "spin_orbit_coupling_included": true, "bare_ionisation_energy_eV": 4.88, "bare_electron_affinity_eV": 4.43}, "fit": "6 cells of Ge₂As₂Te₅(0001) on 5 of SrS(100), with [11-20] along [011], in 90.7 Å² and 168 atoms; the film is strained by +3.6% and −0.3% in the plane and −1.0% along its normal", "values": {"valence_offset_eV": 0.63, "conduction_offset_eV": -2.33, "work_of_separation_J_per_m2": 0.33, "shortest_distance_across_A": 3.44, "interface_dipole_eV": 0.42, "alignment": "straddling (type I), with the lower conduction edge in Ge₂As₂Te₅ and the higher valence edge in Ge₂As₂Te₅"}, "standard_errors": {}, "definitions": {"valence_offset_eV": "The film's valence edge less the substrate's.", "conduction_offset_eV": "The film's conduction edge less the substrate's.", "work_of_separation_J_per_m2": "The energy to part the interface into two relaxed slabs, with the film still strained.", "shortest_distance_across_A": "The shortest distance between an atom of the substrate and one of the film.", "interface_dipole_eV": "How far joining raises the film's levels against the substrate's, from where a common vacuum level puts them."}, "search": ["the learned potential PET-MAD, with D3's dispersion, relaxed 32 placings, and has a work of separation of 0.41 J/m² for this one", "SrS ends, before relaxing and in one cell of its face, in SrS, SrS at 3.0 Å", "Ge₂As₂Te₅ ends, before relaxing and in one cell of its face, in Te, As at 1.5 Å"], "other_endings": [], "bonding": "shortest distance across 3.44 Å (Te–S, the film's atom first); contacts within 1.17 times their covalent radii and 0.7 Å of both atoms' shortest: Te–Sr 5.5 per nm² at 3.49–3.75 Å", "structure": {"cell_A": [[4.26, 0.0, 0.0], [0.0, 21.301, 0.0], [0.0, 0.0, 64.0]], "symbols": "Sr S Sr S Sr S Sr S Sr S Sr S Sr S Sr S Sr S Sr S Sr S Sr S Sr S Sr S Sr S Sr S Sr S Sr S Sr S Sr S Sr S Sr S Sr S Sr S Sr S Sr S Sr S Sr S Sr S Sr S Te As Te Ge Te Ge Te As Te Te As Te Ge Te Ge Te As Te Te As Te Ge Te Ge Te As Te Te As Te Ge Te Ge Te As Te Te As Te Ge Te Ge Te As Te Te As Te Ge Te Ge Te As Te Te As Te Ge Te Ge Te As Te Te As Te Ge Te Ge Te As Te Te As Te Ge Te Ge Te As Te Te As Te Ge Te Ge Te As Te Te As Te Ge Te Ge Te As Te Te As Te Ge Te Ge Te As Te", "substrate_atoms": 60, "positions_from_the_learned_potential_A": [[2.13, 2.13, 7.69], [0.0, 4.26, 7.65], [0.0, 0.0, 10.64], [2.13, 2.13, 10.65], [2.13, 2.13, 13.66], [0.0, 0.0, 13.66], [0.0, 0.0, 16.67], [2.13, 2.13, 16.67], [2.12, 2.13, 19.7], [4.26, 21.3, 19.67], [4.26, 21.29, 22.71], [2.09, 2.13, 22.61], [2.13, 6.39, 7.69], [0.0, 8.52, 7.65], [0.0, 4.26, 10.64], [2.13, 6.39, 10.65], [2.13, 6.39, 13.66], [-0.0, 4.26, 13.66], [-0.0, 4.26, 16.67], [2.13, 6.39, 16.67], [2.13, 6.39, 19.71], [4.26, 4.27, 19.68], [4.26, 4.27, 22.74], [2.16, 6.41, 22.64], [2.13, 10.65, 7.69], [0.0, 12.78, 7.65], [0.0, 8.52, 10.64], [2.13, 10.65, 10.65], [2.13, 10.65, 13.66], [-0.0, 8.52, 13.66], [-0.0, 8.52, 16.67], [2.13, 10.65, 16.67], [2.13, 10.65, 19.7], [0.0, 8.53, 19.68], [0.01, 8.54, 22.74], [2.11, 10.67, 22.63], [2.13, 14.91, 7.69], [0.0, 17.04, 7.65], [0.0, 12.78, 10.64], [2.13, 14.92, 10.65], [2.13, 14.91, 13.66], [-0.0, 12.78, 13.66], [-0.0, 12.78, 16.67], [2.13, 14.91, 16.67], [2.13, 14.91, 19.69], [4.26, 12.78, 19.65], [4.26, 12.78, 22.65], [2.13, 14.9, 22.62], [2.13, 19.17, 7.69], [0.0, 0.0, 7.65], [0.0, 17.05, 10.64], [2.13, 19.18, 10.65], [2.13, 19.17, 13.66], [-0.0, 17.04, 13.66], [-0.0, 17.04, 16.67], [2.13, 19.17, 16.67], [2.13, 19.16, 19.71], [0.0, 17.04, 19.67], [0.01, 17.03, 22.72], [2.15, 19.16, 22.64], [0.66, 10.76, 56.35], [2.57, 11.95, 54.82], [2.8, 9.52, 52.99], [0.48, 10.65, 51.32], [2.83, 11.84, 49.55], [2.61, 9.46, 47.79], [0.66, 10.63, 46.11], [2.56, 11.78, 44.24], [2.76, 9.42, 42.73], [0.63, 10.69, 39.65], [2.57, 11.88, 38.14], [2.79, 9.49, 36.27], [0.48, 10.65, 34.6], [2.83, 11.84, 32.83], [2.61, 9.46, 31.07], [0.67, 10.58, 29.33], [2.66, 11.7, 27.5], [2.87, 9.31, 25.97], [2.79, 7.21, 56.35], [0.44, 8.4, 54.82], [0.67, 5.97, 52.99], [2.61, 7.1, 51.32], [0.7, 8.29, 49.55], [0.48, 5.91, 47.79], [2.79, 7.08, 46.11], [0.43, 8.23, 44.24], [0.63, 5.87, 42.73], [2.76, 7.14, 39.65], [0.44, 8.33, 38.14], [0.66, 5.94, 36.27], [2.61, 7.1, 34.6], [0.7, 8.29, 32.83], [0.48, 5.91, 31.07], [2.81, 7.04, 29.4], [0.38, 8.15, 27.6], [0.59, 5.73, 26.06], [0.66, 3.66, 56.35], [2.57, 4.85, 54.82], [2.8, 2.42, 52.99], [0.48, 3.55, 51.32], [2.83, 4.74, 49.55], [2.61, 2.36, 47.79], [0.66, 3.53, 46.11], [2.56, 4.68, 44.24], [2.76, 2.32, 42.73], [0.63, 3.59, 39.65], [2.57, 4.78, 38.14], [2.79, 2.39, 36.27], [0.48, 3.55, 34.6], [2.83, 4.74, 32.83], [2.61, 2.36, 31.07], [0.65, 3.51, 29.42], [2.65, 4.59, 27.57], [2.87, 2.27, 26.02], [2.79, 0.11, 56.35], [0.44, 1.29, 54.82], [0.67, 20.17, 52.99], [2.61, 0.0, 51.32], [0.7, 1.19, 49.55], [0.48, 20.11, 47.79], [2.79, 21.28, 46.11], [0.43, 1.13, 44.24], [0.63, 20.07, 42.73], [2.76, 0.04, 39.65], [0.44, 1.23, 38.14], [0.66, 20.14, 36.27], [2.61, 0.0, 34.6], [0.7, 1.19, 32.83], [0.48, 20.11, 31.07], [2.82, 21.26, 29.41], [0.42, 1.11, 27.64], [0.59, 20.09, 26.04], [0.66, 17.86, 56.35], [2.57, 19.05, 54.82], [2.8, 16.62, 52.99], [0.48, 17.75, 51.32], [2.83, 18.94, 49.55], [2.61, 16.56, 47.79], [0.66, 17.73, 46.11], [2.56, 18.88, 44.24], [2.76, 16.52, 42.73], [0.63, 17.79, 39.65], [2.57, 18.98, 38.14], [2.79, 16.59, 36.27], [0.48, 17.75, 34.6], [2.83, 18.94, 32.83], [2.61, 16.56, 31.07], [0.65, 17.71, 29.34], [2.66, 18.86, 27.53], [2.82, 16.54, 25.98], [2.79, 14.31, 56.35], [0.44, 15.5, 54.82], [0.67, 13.07, 52.99], [2.61, 14.2, 51.32], [0.7, 15.39, 49.55], [0.48, 13.01, 47.79], [2.79, 14.18, 46.11], [0.43, 15.33, 44.24], [0.63, 12.97, 42.73], [2.76, 14.24, 39.65], [0.44, 15.43, 38.14], [0.66, 13.04, 36.27], [2.61, 14.2, 34.6], [0.7, 15.39, 32.83], [0.48, 13.01, 31.07], [2.81, 14.14, 29.33], [0.38, 15.3, 27.56], [0.63, 12.92, 26.03]], "relaxed_positions_A": [[2.13, 2.13, 7.69], [0.0, 4.26, 7.65], [0.0, 0.0, 10.64], [2.13, 2.13, 10.65], [2.13, 2.13, 13.66], [0.0, 0.0, 13.66], [0.0, 0.0, 16.67], [2.13, 2.13, 16.67], [2.13, 2.13, 19.67], [4.26, 21.3, 19.68], [4.26, 21.29, 22.65], [2.1, 2.13, 22.64], [2.13, 6.39, 7.69], [0.0, 8.52, 7.65], [0.0, 4.26, 10.64], [2.13, 6.39, 10.65], [2.13, 6.39, 13.66], [0.0, 4.26, 13.66], [0.0, 4.26, 16.67], [2.13, 6.39, 16.67], [2.13, 6.39, 19.69], [4.26, 4.26, 19.69], [4.26, 4.27, 22.67], [2.16, 6.4, 22.67], [2.13, 10.65, 7.69], [0.0, 12.78, 7.65], [0.0, 8.52, 10.64], [2.13, 10.65, 10.65], [2.13, 10.65, 13.66], [0.0, 8.52, 13.66], [0.0, 8.52, 16.67], [2.13, 10.65, 16.67], [2.13, 10.65, 19.68], [0.0, 8.52, 19.69], [0.01, 8.53, 22.68], [2.11, 10.67, 22.67], [2.13, 14.91, 7.69], [0.0, 17.04, 7.65], [0.0, 12.78, 10.64], [2.13, 14.92, 10.65], [2.13, 14.91, 13.66], [0.0, 12.78, 13.66], [0.0, 12.78, 16.67], [2.13, 14.91, 16.67], [2.13, 14.91, 19.68], [4.26, 12.78, 19.66], [4.25, 12.79, 22.62], [2.13, 14.91, 22.66], [2.13, 19.17, 7.69], [0.0, 0.0, 7.65], [0.0, 17.05, 10.64], [2.13, 19.18, 10.65], [2.13, 19.17, 13.66], [0.0, 17.04, 13.66], [0.0, 17.04, 16.67], [2.13, 19.17, 16.67], [2.13, 19.16, 19.69], [0.0, 17.04, 19.68], [0.01, 17.03, 22.67], [2.15, 19.16, 22.68], [0.65, 10.76, 56.38], [2.56, 11.95, 54.84], [2.79, 9.52, 53.01], [0.47, 10.65, 51.34], [2.82, 11.84, 49.57], [2.6, 9.46, 47.81], [0.66, 10.63, 46.14], [2.56, 11.78, 44.27], [2.76, 9.42, 42.76], [0.63, 10.69, 39.67], [2.56, 11.88, 38.17], [2.79, 9.49, 36.3], [0.47, 10.65, 34.62], [2.82, 11.84, 32.86], [2.6, 9.46, 31.1], [0.68, 10.61, 29.36], [2.62, 11.67, 27.48], [2.85, 9.32, 25.96], [2.78, 7.21, 56.38], [0.43, 8.4, 54.84], [0.66, 5.97, 53.01], [2.6, 7.1, 51.34], [0.69, 8.29, 49.57], [0.47, 5.91, 47.81], [2.79, 7.08, 46.14], [0.43, 8.23, 44.27], [0.63, 5.87, 42.76], [2.76, 7.14, 39.67], [0.43, 8.33, 38.17], [0.66, 5.94, 36.3], [2.6, 7.1, 34.62], [0.69, 8.29, 32.86], [0.47, 5.91, 31.1], [2.81, 7.06, 29.41], [0.35, 8.14, 27.61], [0.62, 5.77, 26.05], [0.65, 3.66, 56.38], [2.56, 4.85, 54.84], [2.79, 2.42, 53.01], [0.47, 3.55, 51.34], [2.82, 4.74, 49.57], [2.6, 2.36, 47.81], [0.66, 3.53, 46.14], [2.56, 4.68, 44.27], [2.76, 2.32, 42.76], [0.63, 3.59, 39.67], [2.56, 4.78, 38.17], [2.79, 2.39, 36.3], [0.47, 3.55, 34.62], [2.82, 4.74, 32.86], [2.6, 2.36, 31.1], [0.67, 3.53, 29.43], [2.61, 4.58, 27.52], [2.87, 2.27, 25.99], [2.78, 0.11, 56.38], [0.43, 1.29, 54.84], [0.66, 20.17, 53.01], [2.6, 0.0, 51.34], [0.69, 1.19, 49.57], [0.47, 20.11, 47.81], [2.79, 21.28, 46.14], [0.43, 1.13, 44.27], [0.63, 20.07, 42.76], [2.76, 0.04, 39.67], [0.43, 1.23, 38.17], [0.66, 20.14, 36.3], [2.6, 0.0, 34.62], [0.69, 1.19, 32.86], [0.47, 20.11, 31.1], [2.82, 21.27, 29.42], [0.38, 1.07, 27.63], [0.63, 20.07, 26.04], [0.65, 17.86, 56.38], [2.56, 19.05, 54.84], [2.79, 16.62, 53.01], [0.47, 17.75, 51.34], [2.82, 18.94, 49.57], [2.6, 16.56, 47.81], [0.66, 17.73, 46.14], [2.56, 18.88, 44.27], [2.76, 16.52, 42.76], [0.63, 17.79, 39.67], [2.56, 18.98, 38.17], [2.79, 16.59, 36.3], [0.47, 17.75, 34.62], [2.82, 18.94, 32.86], [2.6, 16.56, 31.1], [0.68, 17.73, 29.36], [2.61, 18.83, 27.49], [2.82, 16.52, 25.96], [2.78, 14.31, 56.38], [0.43, 15.5, 54.84], [0.66, 13.07, 53.01], [2.6, 14.2, 51.34], [0.69, 15.39, 49.57], [0.47, 13.01, 47.81], [2.79, 14.18, 46.14], [0.43, 15.33, 44.27], [0.63, 12.97, 42.76], [2.76, 14.24, 39.67], [0.43, 15.43, 38.17], [0.66, 13.04, 36.3], [2.6, 14.2, 34.62], [0.69, 15.39, 32.86], [0.47, 13.01, 31.1], [2.81, 14.16, 29.35], [0.36, 15.29, 27.57], [0.65, 12.92, 26.04]], "largest_force_eV_per_A": 0.043}, "run_times": ["structure search with the learned potential PET-MAD and D3 (168 atoms): 162 s on 16 vCPUs (AMD EPYC).", "r²SCAN+rVV10 potentials and edges of a bulk crystal in our DFT code, 2 runs (2 to 9 atoms): 4 to 10 s each on 16 vCPUs (AMD EPYC, Intel Xeon).", "HSE06 band edges of a bulk crystal in our DFT code, 2 runs (2 to 9 atoms): 4 to 16 s each on 16 vCPUs (AMD EPYC, Intel Xeon).", "r²SCAN+rVV10 relaxation of a slab in our DFT code, 3 runs (60 to 168 atoms): 38 to 1,404 s each on 16 vCPUs (AMD EPYC).", "r²SCAN+rVV10 single point of a slab in our DFT code (168 atoms): 284 s on 60 vCPUs (Intel Xeon).", "r²SCAN+rVV10 single point of a slab in our DFT code, 2 runs (60 to 108 atoms): 54 to 200 s each on 16 vCPUs (AMD EPYC)."]}